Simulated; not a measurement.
{"formula": "Na3CmI6", "space_group": "C2", "property": "orbital make-up of the electronic states", "method": {"name": "r²SCAN+rVV10, with Löwdin's projections of the states", "program": "our DFT code", "known_error": "In our tests on 61 crystals, our DFT code and VASP agreed within 0.05 eV on a centre and 1 point on a share nine times in ten, but another choice of orbitals often changes a share by 10 to 60% of itself, and typically moves a centre by 0.1 eV, or by 0.3 for an early metal's d and 0.7 for a metal's p."}, "notes": ["Our DFT code projects the states on free atoms' orbitals, made orthogonal by Löwdin's method, and our own script averages over energy, so counts and shares are approximate.", "A shell's centre is the mean energy of the middle 80% of its filled states, over all its element's atoms, and its marks are the means around their 10% and 90% points. Its count includes its share of the bonds, so a formally empty shell has one too.", "Energies are from the valence-band top, and states are counted down to −12 eV, or −17 for Cm 6d and I 5p. A shell may have gaps between its marks, so its centre is a mean and needn't be a level. Weight in a distant band can pull a mark far out, and the centre too.", "In reality the 5f states of Cm are much changed by spin–orbit coupling and by correlation, which are left out, so their figures are only a rough guide.", "The shares of the highest filled and the lowest empty state are means over any states that are degenerate with them. Those within 0.3 eV can differ, since a flatter band nearby can outweigh that state.", "The rest of the states lies in shells that aren't named, such as most elements' outer s, or in no orbital, as between the atoms. Most metals' empty p shells aren't projected on, so their neighbours' counts and shares take in part of that weight.", "The d shell of Cm is wide enough to take in part of the neighbours' states, so its weight in the filled states can be too high.", "These states are calculated without spin–orbit coupling, which would split I 5p.", "The remaining notes are on the crystal's structure and ground state.", "Nearly all the compounds of Cm from which the hull is built are copies of like elements' compounds, so a missing competing phase is likelier than usual.", "The gap of a halide in r²SCAN+rVV10 is typically 25 to 35% too narrow, by our tests.", "With spin–orbit coupling a gap in r²SCAN+rVV10 is usually too narrow, so it needn't be nearer the real one than the gap without.", "r²SCAN+rVV10 can choose the wrong magnetic order, or give one to a crystal that really has none."], "caution": "The crystal's structure or ground state is in some doubt; see the notes after the results.", "structure": {"cell": {"a": 7.785, "b": 13.439, "c": 7.72, "beta": 109.96}, "sites": [["Na", "2a", 0, 0, 0], ["Na", "2a", 0, 0.3351, 0], ["Na", "2b", 0, 0.8367, 0.5], ["Cm", "2a", 0, 0.6669, 0], ["I", "4c", 0.2456, 0.8289, 0.2492], ["I", "4c", 0.2417, 0.6678, 0.7549], ["I", "4c", 0.2461, 0.5056, 0.2483]], "relaxed_in": "r²SCAN+rVV10", "starting_structure": "a guess, made by putting other elements into another crystal's structure, with its cell estimated from like compounds, by learned potentials and a fit to DFT's volumes"}, "values": {"filled_shells": {"Cm 6d": {"electrons_per_atom": 1.9, "centre_eV": null, "lower_mark_eV": null, "upper_mark_eV": -1.1}, "Cm 5f": {"electrons_per_atom": 7.2, "centre_eV": -2.56, "lower_mark_eV": -2.7, "upper_mark_eV": -2.0}, "I 5p": {"electrons_per_atom": 5.5, "centre_eV": -1.23, "lower_mark_eV": -2.3, "upper_mark_eV": -0.4}}, "shares_within_0.3_eV_of_the_valence_band_top_percent": {"I 5p": 95, "Cm 5f": 3, "Cm 6d": 1, "the rest": 1}, "shares_within_0.3_eV_of_the_conduction_band_bottom_percent": {"Cm 5f": 96, "I 5p": 2, "the rest": 2}, "shares_of_the_highest_filled_state_percent": {"I 5p": 95, "Cm 5f": 4, "the rest": 1}, "shares_of_the_lowest_empty_state_percent": {"Cm 5f": 99, "the rest": 1}, "other_spins_edge_below_the_valence_band_top_eV": 0.22, "other_spins_edge_above_the_conduction_band_bottom_eV": 0.77, "top_and_bottom_have_opposite_spins": true}, "ground_state": {"method": "r²SCAN+rVV10", "program": "our DFT code", "energy_above_hull_meV_per_atom": 11, "magnetic_order": "ferromagnetic", "kind_of_order_is_decided_in_this_method": false}, "notes_on_the_results": {"notes": ["Part of Cm 6d lies far down, among the s bands, which pull its lower mark down to −11.4 eV, and can pull its centre too, which comes out at −2.81 eV, so neither is given as a value.", "The remaining notes are on the crystal's structure and ground state.", "The magnetic order is undecided, since the lowest states are too close to rank with confidence. The spins lie 7.7 Å or more apart and hardly couple, so they would be paramagnetic at all but the lowest temperatures.", "The gap depends on the order: in r²SCAN+rVV10 and on the same k-points, another state, with opposed spins and no net moment, has a gap that is 0.10 eV wider."]}, "run_times": {"this_property": ["Our DFT code, r²SCAN+rVV10 single point with density of states (10 atoms, 4×4×4 k-mesh, 648-point k-mesh for the density of states, spin-polarised): 93 s on 16 vCPUs (AMD EPYC)."]}}